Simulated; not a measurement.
{"series": "Reactions of RuOF4 in the gas: exchange at Ru–F", "what_changes": "the other molecule", "about": "These values are gathered from the members' own records, and the series may have further members that aren't given here. A pair of members is compared in the methods that have both. The methods disagree on it if two put it in opposite orders, each by more than any stated margin, and it's otherwise too close to tell if one is within that margin. Signs are counted likewise. A percentage is null where the mean size is within the margin. Agreement between methods doesn't show that they're right.", "quantities": [{"quantity": "the reaction's enthalpy at 298 K, in kJ/mol", "methods_and_checks": ["Single points in def2-TZVPD in PySCF, on ωB97X-D3(BJ) structures (or in a few cases ωB97X-V's) that the learned potential OrbMol-v2 proposed, with harmonic thermal terms. Each is one reaction of free molecules in the gas, which was listed by rule, and the pair may react faster in another way. Against measurements on small molecules, ωB97M-V missed three of our five marks. Its reaction enthalpies are off by 7 kJ/mol on average (8%) in 27 cases with no transition metal, which passed, and by 20 (24%) in 14 with one, which missed. Its 16 rates of abstraction are off threefold on average, which passed. Its 12 other rates are off twentyfold, and their changes between like cases by 106%, which missed. The worst are its only two of transition metals: Ti(NMe2)4 with NH3 is ten million times too slow, for no known reason, and Fe(CO)4 with H2, which changes spin, 20,000 times too fast. Its 20 activation energies are off by 7 kJ/mol (42%), which missed. In that order CCSD(T), which lacks that Ti case, is off by 6%, 16%, elevenfold, eightfold and 21%. Four more cases have no calculated rate. Nearly all the rates are of silanes and germanes, and none is of Mo, W, Ru, Rh or Ir, nor of an exchange between centres, a silylation, an addition to an oxo or a transfer of O."], "members": [{"member": "RuOF4 + (CH3)2NNH2 → RuO(CH3N(CH3)NH)F3 + HF", "note": "Its own record has doubts.", "ωB97M-V": -152.3, "PW6B95-D3(BJ)": -160.9, "PBE0-D3(BJ)": -156.2, "r²SCAN-D4": -131.3}, {"member": "RuOF4 + (CH3)3CNH2 → RuO((CH3)3CNH)F3 + HF", "note": "Its own record has doubts.", "ωB97M-V": -99.8, "PW6B95-D3(BJ)": -109.7, "PBE0-D3(BJ)": -109.7, "r²SCAN-D4": -98.2}, {"member": "RuOF4 + Al(C2H5)3 → RuO(C2H5)F3 + Al(C2H5)2F", "note": "Its own record has doubts.", "ωB97M-V": -269.9, "PW6B95-D3(BJ)": -270.5, "PBE0-D3(BJ)": -260.6, "r²SCAN-D4": -249.5}, {"member": "RuOF4 + Al(CH3)2Cl → RuOClF3 + Al(CH3)2F", "note": "Its own record has doubts.", "ωB97M-V": -59.9, "PW6B95-D3(BJ)": -66.5, "PBE0-D3(BJ)": -61.4, "r²SCAN-D4": -57.7}, {"member": "RuOF4 + Al(CH3)3 → RuO(CH3)F3 + Al(CH3)2F", "note": "Its own record has doubts.", "ωB97M-V": -241.2, "PW6B95-D3(BJ)": -240.6, "PBE0-D3(BJ)": -232.3, "r²SCAN-D4": -219.4}, {"member": "RuOF4 + Al(N(CH3)2)3 → RuO(N(CH3)2)F3 + Al(N(CH3)2)2F", "note": "Its own record has doubts.", "ωB97M-V": -204.2, "PW6B95-D3(BJ)": -215.6, "PBE0-D3(BJ)": -211.7, "r²SCAN-D4": -210.6}, {"member": "RuOF4 + AlCl3 → RuOClF3 + AlCl2F", "ωB97M-V": -60.6, "PW6B95-D3(BJ)": -66.6, "PBE0-D3(BJ)": -62.1, "r²SCAN-D4": -59.1}, {"member": "RuOF4 + AlH(CH3)2 → RuH(O)F3 + Al(CH3)2F", "note": "Its own record has doubts.", "ωB97M-V": -237.3, "PW6B95-D3(BJ)": -231.0, "PBE0-D3(BJ)": -226.5, "r²SCAN-D4": -209.8}, {"member": "RuOF4 + AlH3 → RuH(O)F3 + AlH2F", "note": "Its own record has doubts.", "ωB97M-V": -229.2, "PW6B95-D3(BJ)": -222.7, "PBE0-D3(BJ)": -218.1, "r²SCAN-D4": -201.3}, {"member": "RuOF4 + AlI3 → RuOF3I + AlFI2", "note": "Its own record has doubts.", "ωB97M-V": -108.8, "PW6B95-D3(BJ)": -115.2, "PBE0-D3(BJ)": -105.5, "r²SCAN-D4": -104.3}, {"member": "RuOF4 + BCl3 → RuOClF3 + BCl2F", "note": "Its own record has doubts.", "ωB97M-V": -98.2, "PW6B95-D3(BJ)": -104.2, "PBE0-D3(BJ)": -99.1, "r²SCAN-D4": -95.7}, {"member": "RuOF4 + BH3 → RuH(O)F3 + BH2F", "note": "Its own record has doubts.", "ωB97M-V": -191.0, "PW6B95-D3(BJ)": -188.1, "PBE0-D3(BJ)": -184.4, "r²SCAN-D4": -162.4}, {"member": "RuOF4 + CH3CH(CH3)OH → RuO(CH3CH(CH3)O)F3 + HF", "note": "Its own record has doubts.", "ωB97M-V": -52.9, "PW6B95-D3(BJ)": -60.6, "PBE0-D3(BJ)": -59.2, "r²SCAN-D4": -58.6}, {"member": "RuOF4 + CH3OH → RuO(CH3O)F3 + HF", "note": "Its own record has doubts.", "ωB97M-V": -49.0, "PW6B95-D3(BJ)": -55.5, "PBE0-D3(BJ)": -55.1, "r²SCAN-D4": -55.4}, {"member": "RuOF4 + GeH4 → RuH(O)F3 + GeH3F", "note": "Its own record has doubts.", "ωB97M-V": -95.5, "PW6B95-D3(BJ)": -89.5, "PBE0-D3(BJ)": -85.0, "r²SCAN-D4": -64.5}, {"member": "RuOF4 + H2O2 → RuO(OOH)F3 + HF", "ωB97M-V": -56.1, "PW6B95-D3(BJ)": -65.7, "PBE0-D3(BJ)": -68.1, "r²SCAN-D4": -76.8}, {"member": "RuOF4 + HBr → RuOBrF3 + HF", "note": "Its own record has doubts.", "ωB97M-V": -52.8, "PW6B95-D3(BJ)": -62.8, "PBE0-D3(BJ)": -61.9, "r²SCAN-D4": -48.9}, {"member": "RuOF4 + HCOOH → RuO(HCOO)F3 + HF", "note": "Its own record has doubts.", "ωB97M-V": -16.5, "PW6B95-D3(BJ)": -20.4, "PBE0-D3(BJ)": -17.0, "r²SCAN-D4": -26.2}, {"member": "RuOF4 + HCl → RuOClF3 + HF", "note": "Its own record has doubts.", "ωB97M-V": -35.2, "PW6B95-D3(BJ)": -42.6, "PBE0-D3(BJ)": -42.9, "r²SCAN-D4": -32.4}, {"member": "RuOF4 + HI → RuOF3I + HF", "note": "Its own record has doubts.", "ωB97M-V": -71.9, "PW6B95-D3(BJ)": -84.9, "PBE0-D3(BJ)": -82.4, "r²SCAN-D4": -66.3}, {"member": "RuOF4 + HN(CH3)2 → RuO(N(CH3)2)F3 + HF", "note": "Its own record has doubts.", "ωB97M-V": -101.6, "PW6B95-D3(BJ)": -112.3, "PBE0-D3(BJ)": -111.8, "r²SCAN-D4": -104.4}, {"member": "RuOF4 + N2H4 → RuO(NH2NH)F3 + HF", "note": "Its own record has doubts.", "ωB97M-V": -124.8, "PW6B95-D3(BJ)": -142.3, "PBE0-D3(BJ)": -143.7, "r²SCAN-D4": -139.2}, {"member": "RuOF4 + Si2Cl6 → RuO(SiCl3)F3 + SiCl3F", "note": "Its own record has doubts.", "ωB97M-V": -245.4, "PW6B95-D3(BJ)": -232.8, "PBE0-D3(BJ)": -216.7, "r²SCAN-D4": -208.2}, {"member": "RuOF4 + Si2H6 → RuH(O)F3 + SiH3SiH2F", "note": "Its own record has doubts.", "ωB97M-V": -158.6, "PW6B95-D3(BJ)": -151.0, "PBE0-D3(BJ)": -145.8, "r²SCAN-D4": -127.4}, {"member": "RuOF4 + Si2H6 → RuO(SiH3)F3 + SiH3F", "note": "Its own record has doubts.", "ωB97M-V": -245.6, "PW6B95-D3(BJ)": -232.7, "PBE0-D3(BJ)": -215.8, "r²SCAN-D4": -196.6}, {"member": "RuOF4 + SiCl4 → RuOClF3 + SiCl3F", "ωB97M-V": -88.6, "PW6B95-D3(BJ)": -93.9, "PBE0-D3(BJ)": -88.2, "r²SCAN-D4": -88.5}, {"member": "RuOF4 + SiH(CH3)3 → RuH(O)F3 + SiF(CH3)3", "note": "Its own record has doubts.", "ωB97M-V": -197.3, "PW6B95-D3(BJ)": -188.5, "PBE0-D3(BJ)": -184.0, "r²SCAN-D4": -167.6}, {"member": "RuOF4 + SiH2Cl2 → RuH(O)F3 + SiHCl2F", "note": "Its own record has doubts.", "ωB97M-V": -186.5, "PW6B95-D3(BJ)": -177.7, "PBE0-D3(BJ)": -173.3, "r²SCAN-D4": -157.9}, {"member": "RuOF4 + SiH2Cl2 → RuO(SiHCl2)F3 + HF", "note": "Its own record has doubts.", "ωB97M-V": -107.7, "PW6B95-D3(BJ)": -104.0, "PBE0-D3(BJ)": -102.0, "r²SCAN-D4": -70.5}, {"member": "RuOF4 + SiH2Cl2 → RuOClF3 + SiH2ClF", "note": "Its own record has doubts.", "ωB97M-V": -81.2, "PW6B95-D3(BJ)": -86.9, "PBE0-D3(BJ)": -81.1, "r²SCAN-D4": -79.7}, {"member": "RuOF4 + SiH2I2 → RuOF3I + SiH2FI", "ωB97M-V": -129.9, "PW6B95-D3(BJ)": -137.0, "PBE0-D3(BJ)": -125.6, "r²SCAN-D4": -124.1}, {"member": "RuOF4 + SiH3N(CH3)2 → RuO(N(CH3)2)F3 + SiH3F", "note": "Its own record has doubts.", "ωB97M-V": -179.4, "PW6B95-D3(BJ)": -191.3, "PBE0-D3(BJ)": -184.4, "r²SCAN-D4": -185.6}, {"member": "RuOF4 + SiH4 → RuO(SiH3)F3 + HF", "note": "Its own record has doubts.", "ωB97M-V": -114.5, "PW6B95-D3(BJ)": -108.8, "PBE0-D3(BJ)": -107.4, "r²SCAN-D4": -72.3}, {"member": "RuOF4 + SiHCl3 → RuO(SiCl3)F3 + HF", "note": "Its own record has doubts.", "ωB97M-V": -96.9, "PW6B95-D3(BJ)": -94.4, "PBE0-D3(BJ)": -92.6, "r²SCAN-D4": -62.8}, {"member": "RuOF4 + TiCl4 → RuOClF3 + TiCl3F", "ωB97M-V": -64.3, "PW6B95-D3(BJ)": -64.0, "PBE0-D3(BJ)": -63.5, "r²SCAN-D4": -60.2}, {"member": "RuOF4 + Zn(C2H5)2 → RuO(C2H5)F3 + Zn(C2H5)F", "note": "Its own record has doubts.", "ωB97M-V": -183.7, "PW6B95-D3(BJ)": -184.5, "PBE0-D3(BJ)": -176.7, "r²SCAN-D4": -163.4}], "agreement": {"margin": 4.0, "all methods": {"on_each_member's_sign": {"agree": 36, "disagree": 0}, "on_each_pair's_order": {"agree": 549, "disagree": 40, "too_close_to_tell": 41}}, "PW6B95-D3(BJ) against ωB97M-V": {"on_each_member's_sign": {"agree": 36, "disagree": 0}, "on_each_pair's_order": {"agree": 580, "disagree": 10, "too_close_to_tell": 40}, "mean_difference": -2.43, "mean_absolute_difference_as_percent_of_the_mean_size": 5.5, "mean_absolute_difference_in_changes_between_members_as_percent_of_their_mean_size": 11.1}, "PBE0-D3(BJ) against ωB97M-V": {"on_each_member's_sign": {"agree": 36, "disagree": 0}, "on_each_pair's_order": {"agree": 577, "disagree": 15, "too_close_to_tell": 38}, "mean_difference": 2.12, "mean_absolute_difference_as_percent_of_the_mean_size": 6.4, "mean_absolute_difference_in_changes_between_members_as_percent_of_their_mean_size": 14.5}, "r²SCAN-D4 against ωB97M-V": {"on_each_member's_sign": {"agree": 36, "disagree": 0}, "on_each_pair's_order": {"agree": 557, "disagree": 35, "too_close_to_tell": 38}, "mean_difference": 12.5, "mean_absolute_difference_as_percent_of_the_mean_size": 12.7, "mean_absolute_difference_in_changes_between_members_as_percent_of_their_mean_size": 25.1}}}, {"quantity": "the enthalpy of the fastest path's highest saddle over the free reactants at 298 K, in kJ/mol", "methods_and_checks": ["Single points in def2-TZVPD in PySCF, on ωB97X-D3(BJ) structures (or in a few cases ωB97X-V's) that the learned potential OrbMol-v2 proposed, with harmonic thermal terms. Each is one reaction of free molecules in the gas, which was listed by rule, and the pair may react faster in another way. Against measurements on small molecules, ωB97M-V missed three of our five marks. Its reaction enthalpies are off by 7 kJ/mol on average (8%) in 27 cases with no transition metal, which passed, and by 20 (24%) in 14 with one, which missed. Its 16 rates of abstraction are off threefold on average, which passed. Its 12 other rates are off twentyfold, and their changes between like cases by 106%, which missed. The worst are its only two of transition metals: Ti(NMe2)4 with NH3 is ten million times too slow, for no known reason, and Fe(CO)4 with H2, which changes spin, 20,000 times too fast. Its 20 activation energies are off by 7 kJ/mol (42%), which missed. In that order CCSD(T), which lacks that Ti case, is off by 6%, 16%, elevenfold, eightfold and 21%. Four more cases have no calculated rate. Nearly all the rates are of silanes and germanes, and none is of Mo, W, Ru, Rh or Ir, nor of an exchange between centres, a silylation, an addition to an oxo or a transfer of O."], "members": [{"member": "RuOF4 + (CH3)2NNH2 → RuO(CH3N(CH3)NH)F3 + HF", "note": "Its own record has doubts.", "ωB97M-V": -72.3, "PW6B95-D3(BJ)": -86.2, "PBE0-D3(BJ)": -91.8, "r²SCAN-D4": -108.5}, {"member": "RuOF4 + (CH3)3CNH2 → RuO((CH3)3CNH)F3 + HF", "note": "Its own record has doubts.", "ωB97M-V": -52.4, "PW6B95-D3(BJ)": -51.6, "PBE0-D3(BJ)": -55.7, "r²SCAN-D4": -63.8}, {"member": "RuOF4 + Al(C2H5)3 → RuO(C2H5)F3 + Al(C2H5)2F", "note": "Its own record has doubts.", "ωB97M-V": -35.6, "PW6B95-D3(BJ)": -60.4, "PBE0-D3(BJ)": -53.3, "r²SCAN-D4": -80.1}, {"member": "RuOF4 + Al(CH3)2Cl → RuOClF3 + Al(CH3)2F", "note": "Its own record has doubts.", "ωB97M-V": -38.4, "PW6B95-D3(BJ)": -43.5, "PBE0-D3(BJ)": -39.8, "r²SCAN-D4": -54.7}, {"member": "RuOF4 + Al(CH3)3 → RuO(CH3)F3 + Al(CH3)2F", "note": "Its own record has doubts.", "ωB97M-V": -27.9, "PW6B95-D3(BJ)": -39.1, "PBE0-D3(BJ)": -32.9, "r²SCAN-D4": -53.6}, {"member": "RuOF4 + Al(N(CH3)2)3 → RuO(N(CH3)2)F3 + Al(N(CH3)2)2F", "note": "Its own record has doubts.", "ωB97M-V": -12.6, "PW6B95-D3(BJ)": -19.1, "PBE0-D3(BJ)": -15.7, "r²SCAN-D4": -30.6}, {"member": "RuOF4 + AlH(CH3)2 → RuH(O)F3 + Al(CH3)2F", "note": "Its own record has doubts.", "ωB97M-V": -35.6, "PW6B95-D3(BJ)": -42.3, "PBE0-D3(BJ)": -39.4, "r²SCAN-D4": -53.4}, {"member": "RuOF4 + AlH3 → RuH(O)F3 + AlH2F", "note": "Its own record has doubts.", "ωB97M-V": -44.8, "PW6B95-D3(BJ)": -51.1, "PBE0-D3(BJ)": -47.4, "r²SCAN-D4": -59.8}, {"member": "RuOF4 + AlI3 → RuOF3I + AlFI2", "note": "Its own record has doubts.", "ωB97M-V": -113.4, "PW6B95-D3(BJ)": -130.4, "PBE0-D3(BJ)": -109.5, "r²SCAN-D4": -123.2}, {"member": "RuOF4 + BCl3 → RuOClF3 + BCl2F", "note": "Its own record has doubts.", "ωB97M-V": 16.2, "PW6B95-D3(BJ)": 22.7, "PBE0-D3(BJ)": 26.1, "r²SCAN-D4": 17.4}, {"member": "RuOF4 + CH3CH(CH3)OH → RuO(CH3CH(CH3)O)F3 + HF", "note": "Its own record has doubts.", "ωB97M-V": -16.3, "PW6B95-D3(BJ)": -14.6, "PBE0-D3(BJ)": -17.0, "r²SCAN-D4": -35.0}, {"member": "RuOF4 + CH3OH → RuO(CH3O)F3 + HF", "note": "Its own record has doubts.", "ωB97M-V": -9.7, "PW6B95-D3(BJ)": -7.1, "PBE0-D3(BJ)": -10.7, "r²SCAN-D4": -28.5}, {"member": "RuOF4 + H2O2 → RuO(OOH)F3 + HF", "ωB97M-V": 0.5, "PW6B95-D3(BJ)": 1.6, "PBE0-D3(BJ)": -3.2, "r²SCAN-D4": -26.6}, {"member": "RuOF4 + HBr → RuOBrF3 + HF", "note": "Its own record has doubts.", "ωB97M-V": 41.6, "PW6B95-D3(BJ)": 36.4, "PBE0-D3(BJ)": 33.6, "r²SCAN-D4": 20.9}, {"member": "RuOF4 + HCOOH → RuO(HCOO)F3 + HF", "note": "Its own record has doubts.", "ωB97M-V": -21.9, "PW6B95-D3(BJ)": -22.4, "PBE0-D3(BJ)": -22.9, "r²SCAN-D4": -28.7}, {"member": "RuOF4 + HCl → RuOClF3 + HF", "note": "Its own record has doubts.", "ωB97M-V": 40.1, "PW6B95-D3(BJ)": 37.7, "PBE0-D3(BJ)": 33.8, "r²SCAN-D4": 20.1}, {"member": "RuOF4 + HI → RuOF3I + HF", "note": "Its own record has doubts.", "ωB97M-V": 48.4, "PW6B95-D3(BJ)": 38.4, "PBE0-D3(BJ)": 37.0, "r²SCAN-D4": 25.6}, {"member": "RuOF4 + HN(CH3)2 → RuO(N(CH3)2)F3 + HF", "note": "Its own record has doubts.", "ωB97M-V": -61.7, "PW6B95-D3(BJ)": -58.9, "PBE0-D3(BJ)": -64.7, "r²SCAN-D4": -74.6}, {"member": "RuOF4 + N2H4 → RuO(NH2NH)F3 + HF", "note": "Its own record has doubts.", "ωB97M-V": -64.9, "PW6B95-D3(BJ)": -70.8, "PBE0-D3(BJ)": -78.1, "r²SCAN-D4": -93.6}, {"member": "RuOF4 + SiCl4 → RuOClF3 + SiCl3F", "ωB97M-V": 55.9, "PW6B95-D3(BJ)": 53.1, "PBE0-D3(BJ)": 60.1, "r²SCAN-D4": 47.7}, {"member": "RuOF4 + SiH(CH3)3 → RuH(O)F3 + SiF(CH3)3", "note": "Its own record has doubts.", "ωB97M-V": 18.2, "PW6B95-D3(BJ)": 11.4, "PBE0-D3(BJ)": 17.5, "r²SCAN-D4": 9.4}, {"member": "RuOF4 + SiH2Cl2 → RuH(O)F3 + SiHCl2F", "note": "Its own record has doubts.", "ωB97M-V": 48.7, "PW6B95-D3(BJ)": 40.8, "PBE0-D3(BJ)": 45.5, "r²SCAN-D4": 36.0}, {"member": "RuOF4 + SiH2Cl2 → RuO(SiHCl2)F3 + HF", "note": "Its own record has doubts.", "ωB97M-V": 132.6, "PW6B95-D3(BJ)": 124.1, "PBE0-D3(BJ)": 117.7, "r²SCAN-D4": 106.9}, {"member": "RuOF4 + SiH2I2 → RuOF3I + SiH2FI", "ωB97M-V": 22.7, "PW6B95-D3(BJ)": 13.6, "PBE0-D3(BJ)": 23.1, "r²SCAN-D4": 14.3}, {"member": "RuOF4 + SiH3N(CH3)2 → RuO(N(CH3)2)F3 + SiH3F", "note": "Its own record has doubts.", "ωB97M-V": -99.7, "PW6B95-D3(BJ)": -99.1, "PBE0-D3(BJ)": -90.6, "r²SCAN-D4": -103.6}, {"member": "RuOF4 + SiHCl3 → RuO(SiCl3)F3 + HF", "note": "Its own record has doubts.", "ωB97M-V": 142.4, "PW6B95-D3(BJ)": 132.9, "PBE0-D3(BJ)": 126.2, "r²SCAN-D4": 115.0}, {"member": "RuOF4 + TiCl4 → RuOClF3 + TiCl3F", "ωB97M-V": 10.3, "PW6B95-D3(BJ)": 7.4, "PBE0-D3(BJ)": 15.6, "r²SCAN-D4": 1.1}, {"member": "RuOF4 + Zn(C2H5)2 → RuO(C2H5)F3 + Zn(C2H5)F", "note": "Its own record has doubts.", "ωB97M-V": -15.2, "PW6B95-D3(BJ)": -26.2, "PBE0-D3(BJ)": -15.1, "r²SCAN-D4": -35.5}], "agreement": {"margin": 4.0, "all methods": {"on_each_member's_sign": {"agree": 26, "disagree": 0, "too_close_to_tell": 2}, "on_each_pair's_order": {"agree": 345, "disagree": 8, "too_close_to_tell": 25}}, "PW6B95-D3(BJ) against ωB97M-V": {"on_each_member's_sign": {"agree": 27, "disagree": 0, "too_close_to_tell": 1}, "on_each_pair's_order": {"agree": 354, "disagree": 3, "too_close_to_tell": 21}, "mean_difference": -5.64, "mean_absolute_difference_as_percent_of_the_mean_size": 14.6, "mean_absolute_difference_in_changes_between_members_as_percent_of_their_mean_size": 11.2}, "PBE0-D3(BJ) against ωB97M-V": {"on_each_member's_sign": {"agree": 27, "disagree": 0, "too_close_to_tell": 1}, "on_each_pair's_order": {"agree": 360, "disagree": 1, "too_close_to_tell": 17}, "mean_difference": -3.81, "mean_absolute_difference_as_percent_of_the_mean_size": 13.3, "mean_absolute_difference_in_changes_between_members_as_percent_of_their_mean_size": 12.6}, "r²SCAN-D4 against ωB97M-V": {"on_each_member's_sign": {"agree": 26, "disagree": 0, "too_close_to_tell": 2}, "on_each_pair's_order": {"agree": 350, "disagree": 6, "too_close_to_tell": 22}, "mean_difference": -17.7, "mean_absolute_difference_as_percent_of_the_mean_size": 38.2, "mean_absolute_difference_in_changes_between_members_as_percent_of_their_mean_size": 16.8}}}]}